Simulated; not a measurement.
{"reaction": "Rh(C2H4)Cp + PH3 → RhH(C2H4)(PH2)Cp", "what": "Oxidative addition in the gas: the metal inserts into the P–H bond of PH3.", "abbreviations": {"Cp": "cyclopentadienyl, C5H5"}, "about": "One reaction of two uncharged molecules in the gas. The first is a precursor for atomic layer or chemical vapour deposition, a fragment of one or the product of its earlier exchanges, and the other a co-reactant, etchant, by-product or radical that it may meet. Such reactions run where doses overlap, and are only analogues of those on a surface. The reaction was listed by rule, so the same pair may react faster in another way, and its molecules may never have been made. Each is taken as a monomer, though some, such as BH3 and many of Al's, dimerise. Formulas show which atoms are joined, and no multiple bonds.", "method": {"program": "PySCF 2.15.1, in Gaussian basis sets with density fitting. Elements beyond Kr have scalar-relativistic core potentials, and lighter ones no relativity.", "search": "The learned potential OrbMol-v2 searched each molecule's shapes, conformers and spins. It sought the path from random guesses with the bonds half made, and by drawing the free molecules together, and followed each saddle down on both sides. Isomers of one complex are taken to interconvert freely.", "structures": "The lowest few forms of each molecule and the lowest path's saddles were relaxed in ωB97X-D3(BJ), in def2-TZVP with def2-SVP on C and H. So were that path's intermediates, and the reactants' complex and the deepest one where the potential binds them by over 34 kJ/mol, in one whole spin. That functional also gave the harmonic vibrations (by finite differences), the dipoles, the Mayer bond orders and the Hirshfeld charges, whose free atoms are spherical, spin-restricted Hartree–Fock ones.", "energies": "Single points on those structures in def2-TZVPD, with no counterpoise correction. ωB97M-V is the main method, and each molecule has the spin that is lowest in it. Open shells are unrestricted, and so is a singlet saddle, pair's complex or molecule with a partly filled d shell, where ωB97X-D3(BJ) finds that lower. Those states were tested for stability only in that functional, from which the others start. The d⁰ molecules of Cr, Ru and Os were tested too, unless a doubt says otherwise, but are taken as open shells only where all four functionals prefer that by 8 kJ/mol or more, since exact exchange favours it. Other singlet molecules are restricted and untested. r²SCAN has no exact exchange, and usually puts barriers too low. Spin–orbit coupling is left out, but for the levels of free O, OH and halogen atoms, which are from separate first-order PBE0 runs in our DFT code.", "CCSD(T)": "On restricted Hartree–Fock orbitals with a frozen core, in def2-TZVPP, plus MP2's change on going to def2-QZVPP. It isn't extrapolated to a complete basis. Transition metals' outer s and p shells, and the d shells of Ga to Br and In to I, are correlated in these valence bases with no counterpoise correction, which overbinds their saddles and complexes (by up to 26 kJ/mol, or 39%, in a few tests in MP2).", "thermal_terms": "Ideal gases at 1 bar, of rigid rotors with unscaled harmonic vibrations, each in one conformer. The entropy of modes under about 100 cm⁻¹ is damped by Grimme's formula. All the methods share these terms.", "rates": "Transition-state theory from the free reactants over each saddle, with Eckart's tunnelling. That is in series with their meeting, as hard spheres 5 Å across, and with the products' parting, by detailed balance with such a meeting (or for a single product, with its falling apart at kT/h). They're forward rates, in the limit of high pressure, with any complex in a steady state. An error of 10 kJ/mol changes one eightfold at 300 °C. The shared entropies' error can be tenfold too, and isn't in the spread."}, "known_errors": ["Against measurements on small molecules, ωB97M-V missed three of our five marks. Its reaction enthalpies are off by 7 kJ/mol on average (8%) in 27 cases with no transition metal, which passed, and by 20 (24%) in 14 with one, which missed. Its 16 rates of abstraction are off threefold on average, which passed. Its 12 other rates are off twentyfold, and their changes between like cases by 106%, which missed. The worst are its only two of transition metals: Ti(NMe2)4 with NH3 is ten million times too slow, for no known reason, and Fe(CO)4 with H2, which changes spin, 20,000 times too fast. Its 20 activation energies are off by 7 kJ/mol (42%), which missed. In that order CCSD(T), which lacks that Ti case, is off by 6%, 16%, elevenfold, eightfold and 21%. Four more cases have no calculated rate. Nearly all the rates are of silanes and germanes, and none is of Mo, W, Ru, Rh or Ir, nor of an exchange between centres, a silylation, an addition to an oxo or a transfer of O.", "In 47 random cases with a rate, most of them small, a separate search from other random starts gave one over ten times higher in 1 (2%), by 300,000 times, and over ten times lower in 2.", "DFT refines only the potential's lowest saddle for a stage, unless that fails. "], "molecules": {"Rh(C2H4)Cp": {"spin": "singlet", "other_spins_over_it_kJ_mol": {"triplet": {"ωB97M-V": 27.5, "PW6B95-D3(BJ)": 28.3, "PBE0-D3(BJ)": 26.4, "r²SCAN-D4": 26.0}}, "charges_e": ["Rh +0.31"], "dipole_D": 0.88, "symmetry_number": 1}, "PH3": {"spin": "singlet", "reacting_bonds": ["P–H 1.42 Å, order 0.98"], "charges_e": ["P +0.02"], "dipole_D": 0.72, "symmetry_number": 3}, "RhH(C2H4)(PH2)Cp": {"spin": "singlet", "reacting_bonds": ["Rh–P 2.32 Å, order 0.91", "Rh–H 1.53 Å, order 0.78"], "charges_e": ["Rh +0.32"], "dipole_D": 2.82, "symmetry_number": 1}}, "the_parted_bond_in_the_product": "P–H 2.34 Å, order 0.13", "reaction_enthalpy_at_298_K_kJ_mol": {"ωB97M-V": -122.6, "PW6B95-D3(BJ)": -120.5, "PBE0-D3(BJ)": -135.9, "r²SCAN-D4": -151.0, "CCSD(T)": -137.3, "range": "30.5 kJ/mol, 23% of their mean size", "signs": "agree"}, "of_which_zero_point_kJ_mol": 12.2, "reaction_entropy_at_298_K_J_mol_K": -153.9, "ωB97M-V_reaction_free_energy_at_1_bar_kJ_mol": {"100 °C": -65.0, "200 °C": -49.5, "300 °C": -34.1, "400 °C": -18.9}, "paths": [{"whole_spin": "singlet", "tries": 88, "path": "The lowest found. A lower one may exist.", "stages": [{"no_barrier": "On the potential the free reactants can fall together into the product with no barrier. ωB97X-D3(BJ) single points at 22 places on that approach, from +9 to -144 kJ/mol over those molecules in their lowest spins, show none over 4 kJ/mol, though one between two of them wouldn't show, and that functional and basis tend to bind more than ωB97M-V does."}], "lowest_complexes_found": [{"what": "the reactants' complex", "enthalpy_over_the_free_reactants_at_298_K_kJ_mol": {"ωB97M-V": -158.3, "PW6B95-D3(BJ)": -158.3, "PBE0-D3(BJ)": -172.3, "r²SCAN-D4": -178.9, "range": "20.6 kJ/mol, 12% of their mean size", "signs": "agree"}, "entropy_at_298_K_J_mol_K": -157.6, "parting": ["P–H 1.41 Å, order 0.94"], "forming": ["Rh–P 2.19 Å, order 0.88", "Rh–H 3.10 Å, order 0.00"], "charge_on_the_first_reactants_atoms_e": -0.11}]}], "rates": {"no_saddle": "The methods enter only by the reaction's free energy, so their agreement says nothing of the rate's error.", "°C": [100, 200, 300, 400], "log10_rate_constant_cm3_per_molecule_and_s": {"hard spheres": [-9.4, -9.3, -9.3, -9.3]}, "ωB97M-V_log10_chance_per_collision": [0.0, 0.0, 0.0, 0.0], "ωB97M-V_limited_at_300_°C_by": "the reactants' meeting, so this is only a ceiling, and the need to line up can make the real rate far lower"}, "doubts": ["A single product has to lose its energy in collisions, so at a reactor's low pressure the rate can be far lower, or the product may fall apart in another way."], "run_times": ["search over shapes, conformers and spins, with the learned potential OrbMol-v2, 3 runs (4 to 21 atoms): 14 to 169 s each on 4 vCPUs (AMD EPYC, Intel Xeon).", "ωB97X-D3(BJ) relaxations and vibrations, and single points in four functionals, in PySCF, 2 runs (17 to 21 atoms): 2,237 to 2,492 s each on 8 vCPUs (AMD EPYC).", "ωB97X-D3(BJ) relaxations and vibrations, and single points in four functionals, in PySCF (4 atoms): 21 s on 4 vCPUs (AMD EPYC).", "search for a reaction's path, with the learned potential OrbMol-v2 (21 atoms): 697 s on 16 vCPUs (Intel Xeon).", "ωB97X-D3(BJ) single points along a path, in PySCF (21 atoms): 819 s on 8 vCPUs (Intel Xeon).", "ωB97X-D3(BJ) relaxation of a complex, its vibrations, and single points in four functionals, in PySCF (21 atoms): 2,682 s on 8 vCPUs (Intel Xeon).", "CCSD(T) in a triple-zeta basis, and MP2 in that and a quadruple-zeta one, in PySCF, 2 runs (17 to 21 atoms): 5,157 to 11,124 s each on 32 vCPUs (AMD EPYC).", "CCSD(T) in a triple-zeta basis, and MP2 in that and a quadruple-zeta one, in PySCF (4 atoms): 7 s on 4 vCPUs (AMD EPYC)."]}